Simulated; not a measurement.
{"material": "P-6m2 MoC(10-10) on P6₃mc CdSe(11-20)", "family": "metals on semiconductors and insulators", "design": {"substrate": "CdSe", "film": "MoC", "fit": 1}, "method": "One abrupt interface between two stoichiometric slabs in vacuum, at 0 K, with the film strained to the substrate. Indices are on the axes of each space group's standard setting. Each crystal was relaxed beforehand in r²SCAN+rVV10 in VASP. The learned potential PET-MAD ranked its faces and endings, and with D3 chose the arrangement, and but for magnetic metals and some other magnets set the film's thinning and inner displacements and each slab's far face, which DFT holds as they are. r²SCAN+rVV10 in our DFT code (PAW, 480 eV, dipole correction) relaxed up to 6 Å on each side of the interface, and the same atoms of each slab alone, for up to three pairs of endings. The values are those of the pair with the highest work of separation less the cost of its two cuts, which is the potential's less what the bare slabs gain in DFT. Band edges are those of the unstrained bulk crystals in HSE06, plus any spin–orbit shift from r²SCAN in VASP, lined up by the atoms' potentials in each slab's middle, and followed to the interface along any field there.", "check_against_measurements": {"summary": "The barriers were compared with published measurements on 249 pairs, whatever face was measured and with a pair's two barriers related by its measured gap, and were 0.45 eV off for electrons and 0.53 for holes (root mean square), with the largest misses on wide gaps. Their differences between two substrates under one metal beat predicting none, though for electrons only narrowly without the gaps of over 5 eV, but those between two metals on one substrate didn't: they were 0.44 eV off against 0.38, though 70% of those measured at 0.2 eV or more had the right sign. The works were compared with those of 62 pairs, mostly from liquid drops on ceramics or glass and then raised by 28% (the median by which the solid metals' calculated surface energies exceed their liquids' measured surface tensions), and were 0.76 J/m² too high on average, most of all on nitrides, SiC and diamond, and their differences were worse than predicting none (1.04 against 0.54 J/m²). The dipole is unchecked. Where two metals' barriers were calculated to differ by 0.65 eV or more, the measured difference was typically a third of that, so a ranking of metals is the calculation's, and may not hold in real contacts. The 25 electron barriers that were calculated at 0.6 eV or less, with 1.5 eV or more for holes, were 0.5 eV too low on average. About a fifth of the library was added after this comparison: most of its magnets, ordered alloys and semimetals, every crystal of over 24 atoms, and those with Pr, Nd or a noble gas. Eleven electron barriers with those metals, seven of them Cr's, were then 0.77 eV off, or 0.43 without Cr on BN, which was 2.2 eV too low. Three more were stopped unfinished.", "properties": {"electron barrier": {"bar": "missed, with an error in a change of substrate of 0.63 eV, against a bar of 0.40 and 1.31 for predicting no change", "least_change_taken_as_resolved": "0.65 eV"}, "hole barrier": {"bar": "missed, with an error in a change of substrate of 0.80 eV, against a bar of 0.40 and 1.71 for predicting no change", "least_change_taken_as_resolved": "0.8 eV"}}, "failed": {"a barrier's change between two metals on one substrate": "an error of 0.44 eV, against a bar of 0.40 and 0.38 for predicting no change", "work of separation": "an error in a change of 1.04 J/m², against a bar of 0.45 and 0.54 for predicting no change"}}, "known_limit": "Against measurements of liquid metals on crystals with a gap, this method's works of separation did worse than predicting no change. They are those of ideal, clean faces, and can be many times the measured ones, above all on diamond, SiC and nitrides.", "warnings": ["Nothing tests how far the two crystals would react in time, or whether this interface could be grown. Other faces, endings or oxygen contents can give very different values."], "caution": "Some of these results are doubtful; see the notes after them.", "substrate": {"formula": "CdSe", "space_group": "P6_3mc", "lattice_lengths_A": [4.328, 4.328, 7.049], "face": "(11-20)", "cells_in_the_ending": 1, "outer_planes_before_relaxing": "Cd₂Se₂, Cd₂Se₂ at 2.2 Å", "on_the_relaxed_bare_face": "each element's outermost atom lies at a depth of 0.0 Å for Se and 0.7 Å for Cd", "hse06_gap_eV": 1.46, "r2scan_rvv10_gap_without_spin_orbit_coupling_eV": 1.08, "spin_orbit_coupling_included": true, "bare_ionisation_energy_eV": 6.15, "bare_electron_affinity_eV": 4.69}, "film": {"formula": "MoC", "space_group": "P-6m2", "lattice_lengths_A": [2.909, 2.909, 2.82], "face": "(10-10)", "cells_in_the_ending": 1, "outer_planes_before_relaxing": "C, Mo at 0.8 Å, C at 2.5 Å", "on_the_relaxed_bare_face": "each element's outermost atom lies at a depth of 0.0 Å for C and 0.6 Å for Mo", "note": "The lattice lengths are the unstrained crystal's, and the bare levels the strained film's.", "bare_work_function_eV": 5.39}, "fit": "13 cells of MoC(10-10) on 2 of CdSe(11-20), with [1-212] along [1-101], in 105.7 Å² and 218 atoms; the film is strained by +1.3% and −2.2% in the plane and +0.2% along its normal", "values": {"electron_barrier_eV": 0.01, "hole_barrier_eV": 1.45, "work_of_separation_J_per_m2": 0.95, "shortest_distance_across_A": 1.96, "interface_dipole_eV": 0.7}, "standard_errors": {"electron_barrier_eV": 0.2, "hole_barrier_eV": 0.2, "interface_dipole_eV": 0.2}, "definitions": {"electron_barrier_eV": "The substrate's conduction edge less the Fermi level.", "hole_barrier_eV": "The Fermi level less the substrate's valence edge.", "work_of_separation_J_per_m2": "The energy to part the interface into two relaxed slabs, with the film still strained.", "shortest_distance_across_A": "The shortest distance between an atom of the substrate and one of the film.", "interface_dipole_eV": "How far joining raises the film's levels against the substrate's, from where a common vacuum level puts them.", "standard_errors": "Rough allowances for tied endings, a field in a slab, charge in r²SCAN's bands or a semimetal's gap on the k-mesh. They aren't statistical, and leave out the method's own error."}, "search": ["the learned potential PET-MAD, with D3's dispersion, relaxed 32 placings, and has a work of separation of 0.90 J/m² for this one", "CdSe ends, before relaxing and in one cell of its face, in Cd₂Se₂, Cd₂Se₂ at 2.2 Å", "MoC ends, before relaxing and in one cell of its face, in C, Mo at 0.8 Å, C at 2.5 Å"], "other_endings": [], "bonding": "shortest distance across 1.96 Å (C–Se, the film's atom first); contacts within 1.17 times their covalent radii and 0.7 Å of both atoms' shortest: C–Se 3.8 per nm² at 1.96–1.99 Å, C–Cd 6.6 per nm² at 2.21–2.56 Å, Mo–Cd 2.8 per nm² at 2.86–3.02 Å", "structure": {"cell_A": [[7.049, 7.497, 0.0], [-7.049, 7.497, 0.0], [0.0, 0.0, 48.0]], "symbols": "Cd Cd Se Se Cd Cd Se Se Cd Cd Se Se Cd Cd Se Se Cd Cd Se Se Cd Cd Se Se Cd Cd Se Se Cd Cd Se Se Cd Cd Se Se Cd Cd Se Se Cd Cd Se Se Cd Cd Se Se Cd Cd Se Se Cd Cd Se Se Cd Cd Se Se Cd Cd Se Se Cd Cd Se Se Cd Cd Se Se Cd Cd Se Se Cd Cd Se Se Cd Cd Se Se Cd Cd Se Se Mo C Mo C Mo C Mo C Mo C Mo C Mo C Mo C Mo C Mo C Mo C Mo C Mo C Mo C Mo C Mo C Mo C Mo C Mo C Mo C Mo C Mo C Mo C Mo C Mo C Mo C Mo C Mo C Mo C Mo C Mo C Mo C Mo C Mo C Mo C Mo C Mo C Mo C Mo C Mo C Mo C Mo C Mo C Mo C Mo C Mo C Mo C Mo C Mo C Mo C Mo C Mo C Mo C Mo C Mo C Mo C Mo C Mo C Mo C Mo C Mo C Mo C Mo C Mo C Mo C", "substrate_atoms": 88, "positions_from_the_learned_potential_A": [[-0.38, 12.06, 7.52], [-3.91, 10.42, 7.52], [4.26, 5.13, 6.83], [0.74, 2.36, 6.83], [-0.02, 8.74, 9.07], [3.5, 6.25, 9.07], [-2.7, 8.77, 9.16], [0.82, 6.22, 9.16], [-0.03, 12.48, 11.34], [-3.56, 10.01, 11.34], [4.36, 5.01, 11.28], [0.84, 2.48, 11.28], [-0.0, 8.75, 13.46], [3.52, 6.25, 13.46], [-2.65, 8.75, 13.46], [0.87, 6.25, 13.46], [-0.0, 12.5, 15.63], [-3.53, 10.0, 15.63], [4.39, 5.0, 15.63], [0.87, 2.5, 15.63], [-0.0, 8.75, 17.79], [3.52, 6.25, 17.79], [-2.65, 8.75, 17.79], [0.87, 6.25, 17.79], [-0.0, 12.5, 19.96], [-3.53, 10.0, 19.96], [4.39, 5.0, 19.96], [0.87, 2.5, 19.96], [-0.0, 8.75, 22.12], [3.52, 6.25, 22.12], [-2.65, 8.75, 22.12], [0.87, 6.25, 22.12], [-0.15, 12.51, 24.19], [-3.72, 10.08, 24.12], [4.28, 5.01, 24.36], [0.75, 2.39, 24.43], [-0.12, 8.49, 26.03], [3.47, 6.27, 26.6], [-2.69, 8.58, 26.12], [0.84, 6.14, 26.39], [0.56, 12.47, 28.29], [-2.78, 9.09, 28.57], [4.73, 5.05, 28.61], [1.76, 3.1, 28.37], [-0.38, 4.56, 7.52], [3.14, 10.42, 7.52], [-2.79, 5.13, 6.83], [0.74, 9.86, 6.83], [-0.02, 1.24, 9.07], [-3.55, 6.25, 9.07], [4.35, 8.77, 9.16], [0.82, 13.71, 9.16], [-0.03, 4.98, 11.34], [3.49, 10.01, 11.34], [-2.69, 5.01, 11.28], [0.84, 9.98, 11.28], [-0.0, 1.25, 13.46], [-3.53, 6.25, 13.46], [4.39, 8.75, 13.46], [0.87, 13.74, 13.46], [-0.0, 5.0, 15.63], [3.52, 10.0, 15.63], [-2.65, 5.0, 15.63], [0.87, 10.0, 15.63], [-0.0, 1.25, 17.79], [-3.53, 6.25, 17.79], [4.39, 8.75, 17.79], [0.87, 13.74, 17.79], [-0.0, 5.0, 19.96], [3.52, 10.0, 19.96], [-2.65, 5.0, 19.96], [0.87, 10.0, 19.96], [-0.0, 1.25, 22.12], [-3.53, 6.25, 22.12], [4.39, 8.75, 22.12], [0.87, 13.74, 22.12], [0.03, 4.88, 24.19], [3.56, 10.0, 24.25], [-2.63, 4.97, 24.26], [0.91, 10.08, 24.27], [0.16, 1.44, 27.01], [-3.7, 6.18, 26.32], [4.62, 8.63, 26.27], [0.76, 13.94, 26.26], [-0.31, 5.27, 28.53], [3.33, 9.3, 28.33], [-3.01, 4.55, 28.36], [0.61, 9.78, 28.36], [-1.24, 8.53, 41.17], [-2.33, 10.26, 40.46], [-0.97, 9.97, 38.74], [-2.06, 11.71, 37.89], [-1.24, 8.53, 36.22], [-2.33, 10.26, 35.37], [-0.97, 9.97, 33.69], [-2.06, 11.7, 32.85], [-0.69, 11.4, 31.19], [-2.3, 10.22, 30.5], [-1.78, 5.65, 41.17], [-2.87, 7.38, 40.46], [-1.51, 7.09, 38.74], [-2.6, 8.82, 37.89], [-1.78, 5.65, 36.22], [-2.87, 7.38, 35.37], [-1.51, 7.09, 33.7], [-2.59, 8.81, 32.88], [-1.25, 8.5, 31.17], [-2.87, 7.39, 30.48], [3.64, 4.49, 41.17], [2.55, 6.22, 40.46], [3.91, 5.94, 38.74], [2.82, 7.67, 37.89], [3.64, 4.5, 36.22], [2.55, 6.23, 35.37], [3.91, 5.93, 33.68], [2.83, 7.68, 32.89], [4.16, 7.4, 31.18], [2.55, 6.23, 30.63], [-3.95, 9.11, 41.17], [2.01, 3.34, 40.46], [-3.68, 10.55, 38.74], [2.28, 4.78, 37.89], [-3.95, 9.11, 36.22], [2.01, 3.34, 35.37], [-3.68, 10.55, 33.7], [2.28, 4.75, 32.87], [3.63, 4.49, 31.13], [1.97, 3.3, 30.34], [-4.49, 6.22, 41.17], [-5.58, 7.95, 40.46], [-4.22, 7.67, 38.74], [1.74, 1.9, 37.89], [-4.49, 6.23, 36.22], [-5.58, 7.96, 35.37], [-4.23, 7.66, 33.7], [1.74, 1.92, 32.89], [-3.94, 9.08, 31.22], [-5.58, 7.95, 30.65], [2.01, 10.84, 41.17], [0.93, 12.57, 40.46], [2.28, 12.28, 38.74], [-5.85, 6.51, 37.89], [2.01, 10.84, 36.22], [0.93, 12.57, 35.37], [2.28, 12.28, 33.69], [-5.86, 6.49, 32.88], [-4.5, 6.25, 31.17], [0.93, 12.58, 30.47], [1.47, 7.95, 41.17], [0.38, 9.68, 40.46], [1.74, 9.4, 38.74], [0.66, 11.13, 37.89], [1.47, 7.96, 36.22], [0.39, 9.69, 35.37], [1.74, 9.4, 33.69], [0.66, 11.12, 32.86], [2.03, 10.85, 31.18], [0.41, 9.68, 30.36], [0.93, 5.07, 41.17], [-0.16, 6.8, 40.46], [1.2, 6.51, 38.74], [0.11, 8.24, 37.89], [0.93, 5.07, 36.22], [-0.16, 6.8, 35.37], [1.2, 6.51, 33.7], [0.12, 8.24, 32.86], [1.48, 7.93, 31.18], [-0.15, 6.78, 30.47], [0.39, 2.19, 41.17], [-0.7, 3.92, 40.46], [0.66, 3.63, 38.74], [-0.43, 5.36, 37.89], [0.39, 2.19, 36.22], [-0.7, 3.92, 35.37], [0.66, 3.63, 33.71], [-0.43, 5.36, 32.89], [0.91, 5.09, 31.19], [-0.7, 3.92, 30.52], [-0.16, 14.3, 41.17], [5.81, 8.53, 40.46], [0.11, 0.75, 38.74], [-0.97, 2.48, 37.89], [-0.16, 14.3, 36.22], [5.81, 8.53, 35.37], [0.11, 0.74, 33.69], [-0.97, 2.5, 32.89], [0.36, 2.17, 31.19], [5.81, 8.54, 30.62], [-0.7, 11.41, 41.17], [5.26, 5.65, 40.46], [-0.43, 12.86, 38.74], [5.53, 7.09, 37.89], [-0.7, 11.42, 36.22], [5.27, 5.65, 35.37], [-0.43, 12.85, 33.7], [5.54, 7.07, 32.87], [-0.14, 14.31, 31.17], [5.23, 5.64, 30.41], [-2.33, 2.76, 41.17], [-3.41, 4.49, 40.46], [-2.05, 4.21, 38.74], [-3.14, 5.94, 37.89], [-2.33, 2.77, 36.22], [-3.41, 4.5, 35.37], [-2.06, 4.21, 33.7], [-3.15, 5.94, 32.87], [-1.77, 5.68, 31.2], [-3.37, 4.53, 30.35], [4.18, 7.38, 41.17], [3.1, 9.11, 40.46], [4.45, 8.82, 38.74], [3.37, 10.55, 37.89], [4.18, 7.38, 36.22], [3.1, 9.11, 35.37], [4.46, 8.82, 33.69], [3.37, 10.56, 32.86], [-2.3, 2.76, 31.18], [3.09, 9.11, 30.5]], "relaxed_positions_A": [[-0.38, 12.06, 7.52], [-3.91, 10.42, 7.52], [4.26, 5.13, 6.83], [0.74, 2.36, 6.83], [-0.02, 8.74, 9.07], [3.5, 6.25, 9.07], [-2.7, 8.77, 9.16], [0.82, 6.22, 9.16], [-0.03, 12.48, 11.34], [-3.56, 10.01, 11.34], [4.36, 5.01, 11.28], [0.84, 2.48, 11.28], [-0.0, 8.75, 13.46], [3.52, 6.25, 13.46], [-2.65, 8.75, 13.46], [0.87, 6.25, 13.46], [-0.0, 12.5, 15.63], [-3.53, 10.0, 15.63], [4.39, 5.0, 15.63], [0.87, 2.5, 15.63], [-0.0, 8.75, 17.79], [3.52, 6.25, 17.79], [-2.65, 8.75, 17.79], [0.87, 6.25, 17.79], [-0.0, 12.5, 19.96], [-3.53, 10.0, 19.96], [4.39, 5.0, 19.96], [0.87, 2.5, 19.96], [-0.0, 8.75, 22.12], [3.52, 6.25, 22.12], [-2.65, 8.75, 22.12], [0.87, 6.25, 22.12], [-0.11, 12.58, 24.28], [-3.83, 10.09, 24.09], [4.32, 4.97, 24.32], [0.7, 2.29, 24.43], [-0.06, 8.36, 25.86], [3.54, 6.3, 26.52], [-2.63, 8.6, 26.01], [0.91, 6.04, 26.32], [0.6, 12.36, 28.16], [-2.83, 9.11, 28.46], [4.8, 5.01, 28.51], [1.71, 3.0, 28.37], [-0.38, 4.56, 7.52], [3.14, 10.42, 7.52], [-2.79, 5.13, 6.83], [0.74, 9.86, 6.83], [-0.02, 1.24, 9.07], [-3.55, 6.25, 9.07], [4.35, 8.77, 9.16], [0.82, 13.71, 9.16], [-0.03, 4.98, 11.34], [3.49, 10.01, 11.34], [-2.69, 5.01, 11.28], [0.84, 9.98, 11.28], [-0.0, 1.25, 13.46], [-3.53, 6.25, 13.46], [4.39, 8.75, 13.46], [0.87, 13.74, 13.46], [-0.0, 5.0, 15.63], [3.52, 10.0, 15.63], [-2.65, 5.0, 15.63], [0.87, 10.0, 15.63], [-0.0, 1.25, 17.79], [-3.53, 6.25, 17.79], [4.39, 8.75, 17.79], [0.87, 13.74, 17.79], [-0.0, 5.0, 19.96], [3.52, 10.0, 19.96], [-2.65, 5.0, 19.96], [0.87, 10.0, 19.96], [-0.0, 1.25, 22.12], [-3.53, 6.25, 22.12], [4.39, 8.75, 22.12], [0.87, 13.74, 22.12], [0.01, 4.75, 24.13], [3.61, 9.96, 24.31], [-2.65, 4.97, 24.28], [0.95, 10.11, 24.25], [-0.17, 0.94, 28.27], [-3.75, 6.26, 26.3], [4.72, 8.63, 26.32], [0.72, 14.13, 26.33], [-0.38, 5.29, 28.44], [3.16, 9.32, 28.19], [-3.08, 4.52, 28.29], [0.48, 9.69, 28.29], [-1.25, 8.53, 41.04], [-2.34, 10.26, 40.33], [-0.98, 9.98, 38.61], [-2.06, 11.71, 37.76], [-1.25, 8.53, 36.08], [-2.33, 10.26, 35.24], [-0.98, 9.98, 33.56], [-2.06, 11.7, 32.72], [-0.7, 11.42, 31.05], [-2.33, 10.22, 30.43], [-1.79, 5.65, 41.04], [-2.88, 7.38, 40.33], [-1.52, 7.09, 38.61], [-2.61, 8.82, 37.76], [-1.79, 5.65, 36.08], [-2.88, 7.38, 35.24], [-1.52, 7.09, 33.57], [-2.61, 8.82, 32.76], [-1.26, 8.52, 31.06], [-2.89, 7.4, 30.38], [3.63, 4.49, 41.04], [2.54, 6.22, 40.33], [3.9, 5.94, 38.61], [2.82, 7.67, 37.76], [3.63, 4.5, 36.08], [2.55, 6.23, 35.24], [3.9, 5.94, 33.56], [2.82, 7.67, 32.74], [4.16, 7.4, 31.05], [2.55, 6.25, 30.44], [-3.96, 9.11, 41.04], [2.0, 3.34, 40.33], [-3.69, 10.55, 38.61], [2.27, 4.79, 37.76], [-3.96, 9.11, 36.08], [2.0, 3.34, 35.24], [-3.69, 10.55, 33.57], [2.28, 4.78, 32.73], [3.62, 4.5, 31.02], [1.98, 3.33, 30.28], [-4.5, 6.22, 41.04], [-5.59, 7.95, 40.33], [-4.23, 7.67, 38.61], [1.73, 1.9, 37.76], [-4.5, 6.23, 36.08], [-5.59, 7.96, 35.24], [-4.23, 7.66, 33.57], [1.73, 1.91, 32.74], [-3.96, 9.1, 31.1], [-5.61, 7.93, 30.41], [2.0, 10.84, 41.04], [0.92, 12.57, 40.33], [2.27, 12.28, 38.61], [-5.86, 6.52, 37.76], [2.0, 10.84, 36.08], [0.92, 12.57, 35.24], [2.27, 12.28, 33.56], [-5.86, 6.51, 32.74], [-4.51, 6.26, 31.05], [0.92, 12.57, 30.36], [1.46, 7.95, 41.04], [0.38, 9.68, 40.33], [1.73, 9.4, 38.61], [0.65, 11.13, 37.76], [1.46, 7.96, 36.08], [0.38, 9.69, 35.24], [1.73, 9.4, 33.56], [0.65, 11.13, 32.71], [2.02, 10.85, 31.04], [0.39, 9.68, 30.29], [0.92, 5.07, 41.04], [-0.17, 6.8, 40.33], [1.19, 6.52, 38.61], [0.1, 8.25, 37.76], [0.92, 5.07, 36.08], [-0.16, 6.8, 35.24], [1.19, 6.52, 33.57], [0.11, 8.25, 32.72], [1.47, 7.93, 31.05], [-0.18, 6.79, 30.35], [0.38, 2.19, 41.04], [-0.71, 3.92, 40.33], [0.65, 3.63, 38.61], [-0.44, 5.36, 37.76], [0.38, 2.19, 36.08], [-0.71, 3.92, 35.24], [0.65, 3.63, 33.57], [-0.44, 5.37, 32.76], [0.91, 5.09, 31.08], [-0.69, 3.94, 30.43], [-0.16, 14.3, 41.04], [5.8, 8.53, 40.33], [0.11, 0.75, 38.61], [-0.98, 2.48, 37.76], [-0.16, 14.3, 36.08], [5.8, 8.53, 35.24], [0.1, 0.74, 33.56], [-0.98, 2.48, 32.73], [0.37, 2.2, 31.06], [5.81, 8.54, 30.32], [-0.71, 11.41, 41.04], [5.26, 5.65, 40.33], [-0.44, 12.86, 38.61], [5.53, 7.09, 37.76], [-0.71, 11.42, 36.08], [5.26, 5.65, 35.24], [-0.44, 12.86, 33.56], [5.52, 7.09, 32.72], [-0.15, 14.32, 31.05], [5.23, 5.65, 30.31], [-2.33, 2.76, 41.04], [-3.42, 4.49, 40.33], [-2.06, 4.21, 38.61], [-3.15, 5.94, 37.76], [-2.33, 2.77, 36.08], [-3.42, 4.5, 35.24], [-2.06, 4.21, 33.57], [-3.15, 5.94, 32.73], [-1.78, 5.68, 31.09], [-3.38, 4.53, 30.26], [4.17, 7.38, 41.04], [3.09, 9.11, 40.33], [4.44, 8.82, 38.61], [3.36, 10.55, 37.76], [4.17, 7.38, 36.08], [3.09, 9.11, 35.24], [4.45, 8.82, 33.56], [3.36, 10.57, 32.72], [-2.31, 2.77, 31.04], [3.09, 9.12, 30.4]], "largest_force_eV_per_A": 0.031}, "notes_on_the_results": {"warnings": ["The Fermi level has reached r²SCAN's own conduction band, whose carriers hold it back, so the barriers are less sure. The edges are read just behind the relaxed atoms.", "The joined cell has rearranged, moving an atom of Cd in CdSe by 1.9 Å, and another search could end elsewhere."]}, "run_times": ["structure search with the learned potential PET-MAD and D3 (218 atoms): 371 s on 16 vCPUs (AMD EPYC).", "r²SCAN+rVV10 potentials and edges of a bulk crystal in our DFT code (4 atoms): 6 s on 16 vCPUs (AMD EPYC).", "HSE06 band edges of a bulk crystal in our DFT code (4 atoms): 26 s on 16 vCPUs (Intel Xeon).", "r²SCAN+rVV10 relaxation of a slab in our DFT code, 3 runs (88 to 218 atoms): 66 to 2,477 s each on 16 vCPUs (AMD EPYC, Intel Xeon).", "r²SCAN+rVV10 single point of a slab in our DFT code (218 atoms): 1,434 s on 60 vCPUs (Intel Xeon).", "r²SCAN+rVV10 single point of a slab in our DFT code, 2 runs (88 to 130 atoms): 112 to 332 s each on 16 vCPUs (AMD EPYC)."]}